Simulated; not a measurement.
{"reaction": "MoF5 + HCl → MoClF4 + HF", "what": "Protolysis in the gas: the Cl of HCl takes the place of F on Mo, and that leaves with its H.", "about": "One reaction of two uncharged molecules in the gas. The first is a precursor for atomic layer or chemical vapour deposition, a fragment of one or the product of its earlier exchanges, and the other a co-reactant, etchant, by-product or radical that it may meet. Such reactions run where doses overlap, and are only analogues of those on a surface. The reaction was listed by rule, so the same pair may react faster in another way, and its molecules may never have been made. Each is taken as a monomer, though some, such as BH3 and many of Al's, dimerise. Formulas show which atoms are joined, and no multiple bonds.", "method": {"program": "PySCF 2.15.1, in Gaussian basis sets with density fitting. Elements beyond Kr have scalar-relativistic core potentials, and lighter ones no relativity.", "search": "The learned potential OrbMol-v2 searched each molecule's shapes, conformers and spins. It sought the path from random guesses with the bonds half made, and by drawing the free molecules together, and followed each saddle down on both sides. Isomers of one complex are taken to interconvert freely.", "structures": "The lowest few forms of each molecule and the lowest path's saddles were relaxed in ωB97X-D3(BJ), in def2-TZVP with def2-SVP on C and H. So were that path's intermediates, and the reactants' complex and the deepest one where the potential binds them by over 34 kJ/mol, in one whole spin. That functional also gave the harmonic vibrations (by finite differences), the dipoles, the Mayer bond orders and the Hirshfeld charges, whose free atoms are spherical, spin-restricted Hartree–Fock ones.", "energies": "Single points on those structures in def2-TZVPD, with no counterpoise correction. ωB97M-V is the main method, and each molecule has the spin that is lowest in it. Open shells are unrestricted, and so is a singlet saddle, pair's complex or molecule with a partly filled d shell, where ωB97X-D3(BJ) finds that lower. Those states were tested for stability only in that functional, from which the others start. The d⁰ molecules of Cr, Ru and Os were tested too, unless a doubt says otherwise, but are taken as open shells only where all four functionals prefer that by 8 kJ/mol or more, since exact exchange favours it. Other singlet molecules are restricted and untested. r²SCAN has no exact exchange, and usually puts barriers too low. Spin–orbit coupling is left out, but for the levels of free O, OH and halogen atoms, which are from separate first-order PBE0 runs in our DFT code.", "CCSD(T)": "On restricted Hartree–Fock orbitals with a frozen core, in def2-TZVPP, plus MP2's change on going to def2-QZVPP. It isn't extrapolated to a complete basis. Transition metals' outer s and p shells, and the d shells of Ga to Br and In to I, are correlated in these valence bases with no counterpoise correction, which overbinds their saddles and complexes (by up to 26 kJ/mol, or 39%, in a few tests in MP2).", "thermal_terms": "Ideal gases at 1 bar, of rigid rotors with unscaled harmonic vibrations, each in one conformer. The entropy of modes under about 100 cm⁻¹ is damped by Grimme's formula. All the methods share these terms.", "rates": "Transition-state theory from the free reactants over each saddle, with Eckart's tunnelling. That is in series with their meeting, as hard spheres 5 Å across, and with the products' parting, by detailed balance with such a meeting (or for a single product, with its falling apart at kT/h). They're forward rates, in the limit of high pressure, with any complex in a steady state. An error of 10 kJ/mol changes one eightfold at 300 °C. The shared entropies' error can be tenfold too, and isn't in the spread."}, "known_errors": ["Against measurements on small molecules, ωB97M-V missed three of our five marks. Its reaction enthalpies are off by 7 kJ/mol on average (8%) in 27 cases with no transition metal, which passed, and by 20 (24%) in 14 with one, which missed. Its 16 rates of abstraction are off threefold on average, which passed. Its 12 other rates are off twentyfold, and their changes between like cases by 106%, which missed. The worst are its only two of transition metals: Ti(NMe2)4 with NH3 is ten million times too slow, for no known reason, and Fe(CO)4 with H2, which changes spin, 20,000 times too fast. Its 20 activation energies are off by 7 kJ/mol (42%), which missed. In that order CCSD(T), which lacks that Ti case, is off by 6%, 16%, elevenfold, eightfold and 21%. Four more cases have no calculated rate. Nearly all the rates are of silanes and germanes, and none is of Mo, W, Ru, Rh or Ir, nor of an exchange between centres, a silylation, an addition to an oxo or a transfer of O.", "In 47 random cases with a rate, most of them small, a separate search from other random starts gave one over ten times higher in 1 (2%), by 300,000 times, and over ten times lower in 2.", "DFT refines only the potential's lowest saddle for a stage, unless that fails. "], "molecules": {"MoF5": {"spin": "doublet", "reacting_bonds": ["Mo–F 1.81 Å, order 0.96"], "charges_e": ["Mo +1.08"], "dipole_D": 0.73, "symmetry_number": 2}, "HCl": {"spin": "singlet", "reacting_bonds": ["H–Cl 1.28 Å, order 0.99"], "dipole_D": 1.26, "symmetry_number": 1}, "MoClF4": {"spin": "doublet", "reacting_bonds": ["Mo–Cl 2.21 Å, order 1.17"], "charges_e": ["Mo +0.98"], "dipole_D": 0.1, "symmetry_number": 2}, "HF": {"spin": "singlet", "reacting_bonds": ["H–F 0.93 Å, order 0.97"], "dipole_D": 1.9, "symmetry_number": 1}}, "reaction_enthalpy_at_298_K_kJ_mol": {"ωB97M-V": 1.5, "PW6B95-D3(BJ)": -6.1, "PBE0-D3(BJ)": -7.2, "r²SCAN-D4": -0.3, "CCSD(T)": -7.8, "range": "9.3 kJ/mol, of values near zero", "signs": "too near zero to tell"}, "of_which_zero_point_kJ_mol": 5.5, "reaction_entropy_at_298_K_J_mol_K": -8.8, "ωB97M-V_reaction_free_energy_at_1_bar_kJ_mol": {"100 °C": 4.5, "200 °C": 4.9, "300 °C": 5.2, "400 °C": 5.5}, "paths": [{"whole_spin": "doublet", "tries": 216, "path": "The lowest found. A lower one may exist.", "stages": [{"saddle_between": "the reactants' complex and the products' complex, by descents in DFT", "imaginary_mode_cm-1": "668i", "enthalpy_over_the_free_reactants_at_298_K_kJ_mol": {"ωB97M-V": 1.7, "PW6B95-D3(BJ)": 2.9, "PBE0-D3(BJ)": -3.3, "r²SCAN-D4": -12.7, "CCSD(T)": 0.3, "range": "15.6 kJ/mol, of values near zero", "signs": "differ"}, "of_which_zero_point_kJ_mol": 2.1, "entropy_at_298_K_J_mol_K": -153.1, "parting": ["Mo–F 2.04 Å, order 0.52", "H–Cl 1.48 Å, order 0.58"], "forming": ["Mo–Cl 2.54 Å, order 0.62", "H–F 1.27 Å, order 0.32"], "charge_on_the_first_reactants_atoms_e": -0.03, "spin_on_them": 0.98, "structure_Å": "Mo 0.00 0.00 0.00; F 0.07 0.86 -1.61; F 0.29 1.45 1.03; F -1.83 0.15 0.10; F 2.01 -0.31 0.15; F -0.06 -1.68 -0.66; Cl 0.59 -1.23 2.14; H 1.71 -0.87 1.25"}], "lowest_complexes_found": [{"what": "the products' complex", "enthalpy_over_the_free_reactants_at_298_K_kJ_mol": {"ωB97M-V": -25.1, "PW6B95-D3(BJ)": -27.6, "PBE0-D3(BJ)": -27.6, "r²SCAN-D4": -31.2, "range": "6.1 kJ/mol, 22% of their mean size", "signs": "agree"}, "entropy_at_298_K_J_mol_K": -132.8, "parting": ["Mo–F 2.35 Å, order 0.24", "H–Cl 2.54 Å, order 0.04"], "forming": ["Mo–Cl 2.32 Å, order 1.02", "H–F 0.94 Å, order 0.90"], "charge_on_the_first_reactants_atoms_e": 0.0, "spin_on_them": 0.93}, {"what": "the reactants' complex", "enthalpy_over_the_free_reactants_at_298_K_kJ_mol": {"ωB97M-V": -25.4, "PW6B95-D3(BJ)": -23.9, "PBE0-D3(BJ)": -22.4, "r²SCAN-D4": -27.4, "range": "5.0 kJ/mol, 20% of their mean size", "signs": "agree"}, "entropy_at_298_K_J_mol_K": -128.7, "parting": ["Mo–F 1.82 Å, order 0.92", "H–Cl 1.29 Å, order 0.95"], "forming": ["Mo–Cl 2.74 Å, order 0.36", "H–F 2.49 Å, order 0.00"], "charge_on_the_first_reactants_atoms_e": -0.21, "spin_on_them": 0.99}]}], "rates": {"°C": [100, 200, 300, 400], "log10_rate_constant_cm3_per_molecule_and_s": {"ωB97M-V": [-14.5, -14.3, -14.1, -13.9], "PW6B95-D3(BJ)": [-14.6, -14.4, -14.2, -14.0], "PBE0-D3(BJ)": [-13.8, -13.7, -13.6, -13.6], "r²SCAN-D4": [-12.6, -12.8, -12.8, -12.9], "CCSD(T)": [-14.3, -14.1, -14.0, -13.8], "range": [2.0, 1.6, 1.4, 1.1]}, "ωB97M-V_log10_chance_per_collision": [-5.1, -4.9, -4.8, -4.6], "ωB97M-V_limited_at_300_°C_by": "a saddle", "ωB97M-V_tunnelling_factor_at_the_highest_saddle": [1.4, 1.3, 1.2, 1.2]}, "run_times": ["search over shapes, conformers and spins, with the learned potential OrbMol-v2, 4 runs (2 to 6 atoms): 10 to 21 s each on 4 vCPUs (AMD EPYC, Intel Xeon).", "ωB97X-D3(BJ) relaxations and vibrations, and single points in four functionals, in PySCF, 2 runs (6 atoms): 1,001 to 1,111 s each on 16 vCPUs (AMD EPYC).", "ωB97X-D3(BJ) relaxations and vibrations, and single points in four functionals, in PySCF, 2 runs (2 atoms): 8 to 10 s each on 4 vCPUs (AMD EPYC).", "search for a reaction's path, with the learned potential OrbMol-v2, 2 runs (8 atoms): 167 to 364 s each on 16 vCPUs (AMD EPYC).", "ωB97X-D3(BJ) saddle search and vibrations, and single points in four functionals, in PySCF (8 atoms): 1,220 s on 8 vCPUs (AMD EPYC).", "ωB97X-D3(BJ) relaxation of a complex, its vibrations, and single points in four functionals, in PySCF, 2 runs (8 atoms): 1,132 to 1,203 s each on 8 vCPUs (AMD EPYC).", "CCSD(T) in a triple-zeta basis, and MP2 in that and a quadruple-zeta one, in PySCF, 3 runs (6 to 8 atoms): 2,397 to 7,277 s each on 16 vCPUs (AMD EPYC).", "CCSD(T) in a triple-zeta basis, and MP2 in that and a quadruple-zeta one, in PySCF, 2 runs (2 atoms): 4 s each on 4 vCPUs (AMD EPYC)."]}